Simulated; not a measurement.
{"formula": "Ca3Ga2", "space_group": "C2/c", "property": "Bader charges", "method": {"name": "r²SCAN, with Bader's analysis of the density", "program": "our DFT code", "known_error": "In our tests on over 100 crystals, our DFT code's and VASP's mean charges of an element differed by 0.01 e in the median, and by about 0.3 e at most, in perchlorates, where our DFT code's match a calculation with all the electrons."}, "notes": ["A Bader charge is not an oxidation state: in a salt it's usually smaller, and in an alloy it also counts how the atoms share the space.", "Our own script averages the atoms' charges, and gives any maximum of the density on a bond between two like atoms of a non-metal or metalloid to those atoms.", "Electrons between the atoms, as in an electride, count as an atom's unless the density has a maximum there."], "values": {"mean_charges_e": {"Ca": 1.27, "Ga": -1.9}, "mean_basin_volumes_Å3": {"Ca": 16.9, "Ga": 42.5}}, "structure": {"cell": {"a": 8.422, "b": 8.211, "c": 8.307, "beta": 109.15}, "sites": [["Ca", "4e", 0, 0.1784, 0.25], ["Ca", "8f", 0.205, 0.457, 0.9705], ["Ga", "8f", 0.0933, 0.2112, 0.6574]], "relaxed_in": "r²SCAN", "starting_structure": "a guess, made by putting other elements into another crystal's structure, and relaxing or resizing it with learned potentials"}, "ground_state": {"method": "r²SCAN", "program": "our DFT code", "energy_above_hull_meV_per_atom": 9, "magnetic_order": "none"}, "run_times": {"this_property": ["Our DFT code, r²SCAN single point with Bader charges (10 atoms, 300 k-points): 13 s on 16 vCPUs (AMD EPYC)."]}}